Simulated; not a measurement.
{"formula": "Sr5Ga9", "space_group": "R-3m", "property": "plasma frequency and Fermi velocity", "method": {"name": "r²SCAN", "program": "The DFT code and BoltzTraP2 26.3.1", "known_error": "In our tests on 28 metals, its plasma frequencies missed the measured ones by 13% in the median and were mostly too high, most of all in the magnets Fe and FeSn, at 1.7 and 2.6 times the measured."}, "notes": ["BoltzTraP2 interpolated the bands from 564 irreducible k-points. The sums over the Fermi surface are at 300 K, without spin–orbit coupling. The plasma frequency is Drude's, unscreened. All electrons are taken to have one mean free path λ, which isn't calculated. Correlations that make electrons heavier are left out."], "caution": "The crystal's structure or ground state is in some doubt; see the notes after the results.", "structure": {"cell": {"a": 5.79, "c": 34.586}, "sites": [["Sr", "3a", 0, 0, 0], ["Sr", "6c", 0, 0, 0.1833], ["Sr", "6c", 0, 0, 0.2836], ["Ga", "3b", 0, 0, 0.5], ["Ga", "6c", 0, 0, 0.3764], ["Ga", "18h", 0.1604, 0.8396, 0.1004]], "relaxed_in": "r²SCAN", "starting_structure": "a guess, made by putting other elements into another crystal's structure, and relaxing or resizing it with learned potentials"}, "values": {"plasma_frequency_eV": 3.4, "rms_fermi_velocity_1e5_m_per_s": 5.9, "resistivity_times_mean_free_path_1e-16_ohm_m2": 26.7, "lowest_plasma_frequency_eV": 1.38, "highest_plasma_frequency_eV": 4.05, "resistivity_times_mean_free_path_along_best_axis_1e-16_ohm_m2": 19.3, "resistivity_times_mean_free_path_along_worst_axis_1e-16_ohm_m2": 115}, "ground_state": {"method": "r²SCAN", "program": "dft", "energy_above_hull_meV_per_atom": 106, "magnetic_order": "none"}, "notes_on_the_results": {"notes": ["The plasma frequency is 4.05 eV in the ab plane and 1.38 along c, with a root mean square of 3.40. On their own k-mesh, these sums have 0.30 states per eV and atom at the Fermi level.", "The resistivity times λ is 19.3 × 10⁻¹⁶ Ω m² in the ab plane and 115 along c, with a harmonic mean of 26.7.", "The remaining notes are on the crystal's structure and ground state.", "Another structure of this formula, one built by analogy with a form of Eu₅Ga₉, in space group Cmcm, lies 68 meV per atom below the crystal."]}, "run_times": {"this_property": ["r²SCAN single point with band energies, 7 runs (14 atoms, 196 k-points): from 7 s (bands at 35 k-points) to 83 s (bands at 320 k-points) on 16 vCPUs, summing to 5.3 min.", "BoltzTraP2, band interpolation and Boltzmann transport, 4 runs (14 atoms): from 3 s (6 bands, 35 irreducible k-points) to 4 s (6 bands, 564 irreducible k-points) on 4 vCPUs (AMD EPYC), summing to 15 s.", "Together these used 86 vCPU-minutes."]}}